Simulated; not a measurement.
{"formula": "Li2SiF6", "space_group": "P4_2/mnm", "property": "effective masses", "method": {"name": "r²SCAN without spin–orbit coupling or phonons, as the bare bands' conductivity masses, averaged over each edge's carriers at 300 K", "program": "The DFT code and BoltzTraP2 26.3.1", "known_error": "We have no test on bands as narrow as its holes', whose masses depend strongly on the functional, and whose real carriers often hop as small polarons, while in our tests the electrons' masses of 12 semiconductors were 8% off HSE06's."}, "notes": ["A carrier's mass is the harmonic mean over directions.", "The distance to the next band is the least at one k-point, among the states within 0.1 eV of the edge.", "The remaining notes are on the crystal's structure and ground state.", "The gap of a halide in r²SCAN is typically 25 to 35% too narrow, by our tests."], "values": {"electron_mass_mₑ": 0.68, "electron_masses_by_direction_mₑ": {"in the ab plane": 0.69, "along c": 0.65}, "electron_density_of_states_mass_mₑ": 0.67, "effective_density_of_conduction_states_at_300_K_per_cm3": 1.4e+19, "conduction_bottom_at": "Γ", "distance_to_the_next_conduction_band_eV": 1.63, "hole_mass_mₑ": 4.3, "hole_masses_by_direction_mₑ": {"in the ab plane": 3.9, "along c": 5.5}, "hole_density_of_states_mass_mₑ": 4.0, "effective_density_of_valence_states_at_300_K_per_cm3": 2e+20, "valence_top_at": "Γ", "distance_to_the_next_valence_band_eV": 0.04}, "structure": {"cell": {"a": 4.466, "c": 8.534}, "sites": [["Li", "4e", 0, 0, 0.3385], ["Si", "2a", 0, 0, 0], ["F", "4f", 0.269, 0.269, 0], ["F", "8j", 0.3148, 0.3148, 0.3563]], "relaxed_in": "r²SCAN", "starting_structure": "a guess, made by putting other elements into another crystal's structure, and relaxing or resizing it with learned potentials"}, "ground_state": {"method": "r²SCAN", "program": "dft", "energy_above_hull_meV_per_atom": 0, "magnetic_order": "none"}, "run_times": {"this_property": ["r²SCAN single point with band energies (18 atoms, 75 k-points, bands at 40 k-points): 15 s on 4 vCPUs (Intel Xeon).", "r²SCAN single point with band energies, 4 runs (18 atoms, 75 k-points): from 7 s (bands at 73 k-points) to 11 s (bands at 320 k-points) on 16 vCPUs (Intel Xeon), summing to 37 s.", "BoltzTraP2, band interpolation and Boltzmann transport (18 atoms, 5 bands, 179 irreducible k-points): 4 s on 4 vCPUs (AMD EPYC).", "Together these used 11 vCPU-minutes."]}}